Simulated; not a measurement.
{"formula": "Ba4SrBi3O12", "space_group": "C2/m", "property": "orbital make-up of the electronic states", "method": {"name": "r²SCAN, with Löwdin's projections of the states", "program": "our DFT code", "known_error": "In our tests on 61 crystals, our DFT code and VASP agreed within 0.05 eV on a centre and 1 point on a share nine times in ten, but another choice of orbitals often changes a share by 10 to 60% of itself, and typically moves a centre by 0.1 eV, or by 0.3 for an early metal's d and 0.7 for a metal's p."}, "notes": ["Our DFT code projects the states on free atoms' orbitals, made orthogonal by Löwdin's method, and our own script averages over energy, so counts and shares are approximate.", "A shell's centre is the mean energy of the middle 80% of its filled states, over all its element's atoms, and its marks are the means around their 10% and 90% points. Its count includes its share of the bonds, so a formally empty shell has one too.", "What a shell has below the lowest energy that is counted, as in the 2s bands of N, O and F, is left out, so its count can be short.", "Energies are from the Fermi level, and states are counted down to −12 eV, or −17 for Ba 5p and Bi 6s. A shell may have gaps between its marks, so its centre is a mean and needn't be a level. Weight in a distant band can pull a mark far out, and the centre too.", "Densities of states are of both spins, and are converged to about 5%, except beside narrow peaks and in dips. Those at the Fermi level are averaged over about 0.1 eV, so beside a steep edge they take in its tail.", "The rest of the states lies in shells that aren't named, such as most elements' outer s, or in no orbital, as between the atoms. Most metals' empty p shells aren't projected on, so their neighbours' counts and shares take in part of that weight.", "The empty d shells of Ba and Sr are projected on for the shares, and not for the counts.", "The d shells of Ba and Sr are wide enough to take in part of the neighbours' states, so their weight at the Fermi level can be too high.", "These states are calculated without spin–orbit coupling, which would split Ba 5p and Bi 6p."], "caution": "The crystal's structure or ground state is in some doubt; see the notes after the results.", "values": {"filled_shells": {"Ba 5p": {"electrons_per_atom": 5.9, "centre_eV": -11.75, "lower_mark_eV": -12.0, "upper_mark_eV": -11.3}, "Bi 6s": {"electrons_per_atom": 1.1, "centre_eV": -9.41, "lower_mark_eV": -11.1, "upper_mark_eV": -4.8}, "Bi 6p": {"electrons_per_atom": 1.2, "centre_eV": -4.66, "lower_mark_eV": -6.7, "upper_mark_eV": -3.0}, "O 2p": {"electrons_per_atom": 5.1, "centre_eV": -2.57, "lower_mark_eV": -5.3, "upper_mark_eV": -1.5}}, "states_at_the_fermi_level_per_eV_per_atom": 0.058, "mean_states_per_eV_per_atom_in_ranges_from_the_fermi_level": {"−1.5 to 0 eV": 0.2, "−0.3 to 0 eV": 0.053, "0 to 0.3 eV": 0.072, "0 to 1.5 eV": 0.055}, "shares_at_the_fermi_level_percent": {"O 2p": 64, "Bi 6s": 23, "Bi 6p": 4, "Ba 5d": 1, "Sr 4d": 1, "the rest": 6}, "states_at_the_fermi_level_per_eV_per_atom_of_its_element": {"Ba 5d": 0.004, "Sr 4d": 0.007, "Bi 6s": 0.089, "Bi 6p": 0.017, "O 2p": 0.062}}, "structure": {"cell": {"a": 10.691, "b": 6.12, "c": 10.652, "beta": 108.66}, "sites": [["Ba", "4i", 0.1294, 0, 0.3736], ["Ba", "4i", 0.3721, 0, 0.121], ["Sr", "2a", 0, 0, 0], ["Bi", "2d", 0, 0.5, 0.5], ["Bi", "4i", 0.2443, 0, 0.7469], ["O", "4i", 0.0918, 0, 0.824], ["O", "4i", 0.4009, 0, 0.6525], ["O", "8j", 0.1406, 0.2468, 0.6025], ["O", "8j", 0.1583, 0.2601, 0.1234]], "relaxed_in": "r²SCAN", "starting_structure": "a guess, made by putting other elements into another crystal's structure, and relaxing or resizing it with learned potentials"}, "ground_state": {"method": "r²SCAN", "program": "our DFT code", "energy_above_hull_meV_per_atom": 0, "magnetic_order": "none"}, "notes_on_the_results": {"notes": ["Within 1.5 eV of the Fermi level the density of states, per eV and atom and averaged over about 0.1 eV, is highest (1.26) at the lower end of that range. Unaveraged, it is under 0.002, as in a gap or a very light band, from about +0.70 to +1.00 eV.", "The remaining notes are on the crystal's structure and ground state.", "Learned potentials relaxed some other structures of this formula and put them higher, and DFT didn't calculate them, so one may still be lower.", "By the formula's charges, its Bi has a partly filled s shell, so in the real crystal those ions may split into two valences and open a gap. In our tests BaBiO₃, SrBiO₃ and BiO₂ were metals with one Bi site, but had gaps in lower forms with two."]}, "run_times": {"this_property": ["Our DFT code, r²SCAN single point with density of states, 2 runs (20 atoms, 196 k-points, 1,183-point k-mesh for the density of states): 68 to 88 s each on 16 vCPUs (AMD EPYC).", "Of these, the runs added for the analysis of the shells (methods run: r²SCAN) used 18 vCPU-minutes.", "Of these, the runs added for the analysis of the Fermi level (methods run: r²SCAN) used 23 vCPU-minutes.", "A calculation may also rest on runs that weren't added for it."]}}